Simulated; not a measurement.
{"material": "Fm-3m PtIn₂(110) on Pm-3m LaAlO₃(110)", "family": "metals on semiconductors and insulators", "design": {"substrate": "LaAlO3 Pm-3m", "film": "PtIn2", "fit": 1}, "method": "One abrupt interface between two stoichiometric slabs in vacuum, at 0 K, with the film strained to the substrate. Indices are on the axes of each space group's standard setting. Each crystal was relaxed beforehand in r²SCAN+rVV10 in VASP. The learned potential PET-MAD ranked its faces and endings, and with D3 chose the arrangement, and but for magnetic metals and some other magnets set the film's thinning and inner displacements and each slab's far face, which DFT holds as they are. r²SCAN+rVV10 in our DFT code (PAW, 480 eV, dipole correction) relaxed up to 6 Å on each side of the interface, and the same atoms of each slab alone, for up to three pairs of endings. The values are those of the pair with the highest work of separation less the cost of its two cuts, which is the potential's less what the bare slabs gain in DFT. Band edges are those of the unstrained bulk crystals in HSE06, plus any spin–orbit shift from r²SCAN in VASP, lined up by the atoms' potentials in each slab's middle, and followed to the interface along any field there.", "check_against_measurements": {"summary": "The barriers were compared with published measurements on 249 pairs, whatever face was measured and with a pair's two barriers related by its measured gap, and were 0.45 eV off for electrons and 0.53 for holes (root mean square), with the largest misses on wide gaps. Their differences between two substrates under one metal beat predicting none, though for electrons only narrowly without the gaps of over 5 eV, but those between two metals on one substrate didn't: they were 0.44 eV off against 0.38, though 70% of those measured at 0.2 eV or more had the right sign. The works were compared with those of 62 pairs, mostly from liquid drops on ceramics or glass and then raised by 28% (the median by which the solid metals' calculated surface energies exceed their liquids' measured surface tensions), and were 0.76 J/m² too high on average, most of all on nitrides, SiC and diamond, and their differences were worse than predicting none (1.04 against 0.54 J/m²). The dipole is unchecked. Where two metals' barriers were calculated to differ by 0.65 eV or more, the measured difference was typically a third of that, so a ranking of metals is the calculation's, and may not hold in real contacts. The 25 electron barriers that were calculated at 0.6 eV or less, with 1.5 eV or more for holes, were 0.5 eV too low on average. About a fifth of the library was added after this comparison: most of its magnets, ordered alloys and semimetals, every crystal of over 24 atoms, and those with Pr, Nd or a noble gas. Eleven electron barriers with those metals, seven of them Cr's, were then 0.77 eV off, or 0.43 without Cr on BN, which was 2.2 eV too low. Three more were stopped unfinished.", "properties": {"electron barrier": {"bar": "missed, with an error in a change of substrate of 0.63 eV, against a bar of 0.40 and 1.31 for predicting no change", "least_change_taken_as_resolved": "0.65 eV"}, "hole barrier": {"bar": "missed, with an error in a change of substrate of 0.80 eV, against a bar of 0.40 and 1.71 for predicting no change", "least_change_taken_as_resolved": "0.8 eV"}}, "failed": {"a barrier's change between two metals on one substrate": "an error of 0.44 eV, against a bar of 0.40 and 0.38 for predicting no change", "work of separation": "an error in a change of 1.04 J/m², against a bar of 0.45 and 0.54 for predicting no change"}}, "known_limit": "An outer plane is only partly filled on LaAlO₃(110) (which keeps O of a plane of O₂). Such a face's bare levels may be far from a real surface's, and so may the line-up where the crystals hardly bond. Against measurements of liquid metals on crystals with a gap, this method's works of separation did worse than predicting no change. They are those of ideal, clean faces, and can be many times the measured ones, above all on diamond, SiC and nitrides.", "warnings": ["Nothing tests whether the two crystals would react, or whether this interface could be grown. Other faces, endings or oxygen contents can give very different values."], "substrate": {"formula": "LaAlO3", "space_group": "Pm-3m", "lattice_lengths_A": [3.775, 3.775, 3.775], "face": "(110)", "cells_in_the_ending": 1, "outer_planes_before_relaxing": "O, LaAlO at 1.3 Å, O₂ at 2.7 Å", "hse06_gap_eV": 4.87, "r2scan_rvv10_gap_without_spin_orbit_coupling_eV": 4.0, "spin_orbit_coupling_included": true, "bare_ionisation_energy_eV": 7.39, "bare_electron_affinity_eV": 2.52}, "film": {"formula": "PtIn2", "space_group": "Fm-3m", "lattice_lengths_A": [6.387, 6.387, 6.387], "face": "(110)", "cells_in_the_ending": 1, "outer_planes_before_relaxing": "PtIn₂, PtIn₂ at 2.3 Å", "note": "The lattice lengths are the unstrained crystal's, and the bare levels the strained film's.", "bare_work_function_eV": 4.43}, "fit": "2 cells of PtIn₂(110) on 3 of LaAlO₃(110), with [001] along [1-11], in 60.5 Å² and 141 atoms; the film is strained by +2.4% and +2.4% in the plane and −3.0% along its normal", "values": {"electron_barrier_eV": 1.3, "hole_barrier_eV": 3.57, "work_of_separation_J_per_m2": 0.92, "shortest_distance_across_A": 2.16, "interface_dipole_eV": 0.6}, "standard_errors": {}, "definitions": {"electron_barrier_eV": "The substrate's conduction edge less the Fermi level.", "hole_barrier_eV": "The Fermi level less the substrate's valence edge.", "work_of_separation_J_per_m2": "The energy to part the interface into two relaxed slabs, with the film still strained.", "shortest_distance_across_A": "The shortest distance between an atom of the substrate and one of the film.", "interface_dipole_eV": "How far joining raises the film's levels against the substrate's, from where a common vacuum level puts them."}, "search": ["the learned potential PET-MAD, with D3's dispersion, relaxed 32 placings, and has a work of separation of 1.09 J/m² for this one", "LaAlO₃ ends, before relaxing and in one cell of its face, in O, LaAlO at 1.3 Å, O₂ at 2.7 Å", "PtIn₂ ends, before relaxing and in one cell of its face, in PtIn₂, PtIn₂ at 2.3 Å"], "other_endings": [], "bonding": "shortest distance across 2.16 Å (Pt–O, the film's atom first); contacts within 1.17 times their covalent radii and 0.7 Å of both atoms' shortest: Pt–O 1.7 per nm² at 2.16 Å, In–O 3.3 per nm² at 2.19–2.23 Å, In–La 3.3 per nm² at 3.48–3.51 Å, Pt–La 3.3 per nm² at 3.67–3.88 Å", "structure": {"cell_A": [[3.775, 5.338, 0.0], [-7.55, 5.338, 0.0], [0.0, 0.0, 44.8]], "symbols": "O La Al O O O La Al O O O La Al O O O La Al O O O La Al O O O La Al O O O La Al O O O La Al O O O La Al O O O La Al O O O La Al O O O La Al O O O La Al O O O La Al O O O La Al O O O La Al O O O La Al O O O La Al O O O La Al O O O La Al O O O La Al O O Pt In In Pt In In Pt In In Pt In In Pt In In Pt In In Pt In In Pt In In Pt In In Pt In In Pt In In Pt In In", "substrate_atoms": 105, "positions_from_the_learned_potential_A": [[-5.66, 4.32, 6.9], [-3.77, 10.61, 7.86], [-1.89, 8.16, 7.97], [-3.77, 7.87, 7.8], [-1.89, 6.62, 9.11], [-1.89, 9.23, 9.43], [-3.78, 7.99, 10.61], [-5.66, 5.34, 10.58], [0.0, 0.02, 10.58], [-5.66, 4.06, 11.99], [-1.89, 6.72, 11.88], [-3.77, 5.34, 13.26], [-1.89, 8.01, 13.26], [-3.77, 8.01, 13.26], [-1.89, 6.67, 14.59], [-5.66, 4.0, 14.59], [-3.77, 8.01, 15.93], [-1.89, 5.34, 15.93], [-3.77, 5.34, 15.93], [-1.89, 9.34, 17.26], [-1.89, 6.67, 17.26], [-3.77, 5.34, 18.6], [-1.89, 8.01, 18.6], [-3.77, 8.01, 18.6], [-1.89, 6.72, 20.0], [-5.66, 4.04, 19.91], [-3.76, 7.98, 21.26], [-1.89, 5.33, 21.28], [-3.76, 5.33, 21.3], [-1.89, 9.24, 22.51], [-1.9, 6.57, 22.81], [-3.74, 5.28, 24.06], [-1.91, 8.09, 23.98], [-3.8, 7.96, 23.91], [-5.7, 4.29, 25.06], [1.89, 4.32, 6.9], [0.0, 5.28, 7.86], [1.89, 2.82, 7.97], [0.0, 2.53, 7.8], [-5.66, 6.62, 9.11], [1.89, 3.9, 9.43], [-0.0, 2.65, 10.61], [1.89, 5.34, 10.58], [0.0, 5.36, 10.58], [1.89, 4.06, 11.99], [-5.66, 6.72, 11.88], [0.0, 0.0, 13.26], [1.89, 2.67, 13.26], [0.0, 2.67, 13.26], [-5.66, 6.67, 14.59], [1.89, 4.0, 14.59], [0.0, 2.67, 15.93], [-5.66, 5.34, 15.93], [0.0, 0.0, 15.93], [1.89, 4.0, 17.26], [-5.66, 6.67, 17.26], [0.0, 0.0, 18.6], [-5.66, 8.01, 18.6], [0.0, 2.67, 18.6], [-5.66, 6.71, 20.0], [1.88, 4.06, 19.86], [-0.0, 2.67, 21.19], [-5.64, 5.32, 21.29], [-0.0, 0.02, 21.3], [1.86, 3.87, 22.39], [-5.61, 6.54, 22.78], [-3.78, 10.62, 23.87], [1.88, 2.75, 23.81], [0.02, 2.47, 23.96], [1.85, 4.25, 24.85], [-1.89, 4.32, 6.9], [-3.77, 5.28, 7.86], [-1.89, 2.82, 7.97], [0.0, 7.87, 7.8], [1.89, 6.62, 9.11], [-1.89, 3.9, 9.43], [-0.0, 7.99, 10.61], [-1.89, 5.34, 10.58], [-3.77, 5.36, 10.58], [-1.89, 4.06, 11.99], [-1.89, 1.38, 11.88], [0.0, 5.34, 13.26], [-1.89, 2.67, 13.26], [-3.77, 2.67, 13.26], [-1.89, 1.33, 14.59], [-1.89, 4.0, 14.59], [-0.0, 8.01, 15.93], [1.89, 5.34, 15.93], [0.0, 5.34, 15.93], [-1.89, 4.0, 17.26], [-1.89, 1.33, 17.26], [0.0, 5.34, 18.6], [-1.89, 2.67, 18.6], [-0.0, 8.01, 18.6], [-1.88, 1.38, 19.99], [-1.88, 4.04, 19.9], [-0.02, 8.01, 21.26], [1.87, 5.33, 21.25], [-0.01, 5.38, 21.28], [-1.84, 3.92, 22.5], [1.86, 6.56, 22.77], [-0.03, 5.33, 23.98], [-1.86, 2.73, 23.84], [0.01, 7.96, 23.92], [-1.84, 4.04, 25.09], [-1.99, 2.88, 37.81], [0.77, 2.78, 37.9], [2.8, 5.64, 37.9], [1.78, 4.21, 35.77], [0.8, 6.83, 35.71], [-1.01, 4.26, 35.71], [-1.99, 2.88, 33.55], [0.81, 2.84, 33.55], [2.75, 5.58, 33.55], [1.79, 4.22, 31.4], [0.81, 6.84, 31.35], [-1.02, 4.24, 31.35], [-2.0, 2.86, 29.16], [0.86, 2.9, 29.14], [2.76, 5.56, 29.16], [1.82, 4.28, 26.99], [0.69, 6.82, 27.1], [-1.04, 4.23, 27.08], [-5.76, 5.55, 37.81], [-3.0, 5.45, 37.9], [-0.98, 8.31, 37.9], [-1.99, 6.88, 35.77], [-2.97, 9.5, 35.71], [-4.79, 6.93, 35.71], [-5.77, 5.54, 33.55], [-2.96, 5.51, 33.55], [-1.02, 8.25, 33.55], [-2.0, 6.87, 31.38], [-2.96, 9.52, 31.35], [-4.8, 6.93, 31.36], [-5.75, 5.58, 29.16], [-2.96, 5.52, 29.18], [-1.05, 8.24, 29.19], [-2.02, 6.82, 26.9], [-2.87, 9.43, 27.05], [-4.76, 6.99, 27.03]], "relaxed_positions_A": [[-5.66, 4.32, 6.9], [-3.77, 10.61, 7.86], [-1.89, 8.16, 7.97], [-3.77, 7.87, 7.8], [-1.89, 6.62, 9.11], [-1.89, 9.23, 9.43], [-3.78, 7.99, 10.61], [-5.66, 5.34, 10.58], [0.0, 0.02, 10.58], [-5.66, 4.06, 11.99], [-1.89, 6.72, 11.88], [-3.77, 5.34, 13.26], [-1.89, 8.01, 13.26], [-3.77, 8.01, 13.26], [-1.89, 6.67, 14.59], [-5.66, 4.0, 14.59], [-3.77, 8.01, 15.93], [-1.89, 5.34, 15.93], [-3.77, 5.34, 15.93], [-1.89, 9.34, 17.26], [-1.89, 6.67, 17.26], [-3.77, 5.34, 18.6], [-1.89, 8.01, 18.6], [-3.77, 8.01, 18.6], [-1.89, 6.72, 20.0], [-5.67, 4.06, 19.89], [-3.76, 7.97, 21.28], [-1.89, 5.33, 21.28], [-3.76, 5.33, 21.28], [-1.9, 9.24, 22.49], [-1.91, 6.57, 22.8], [-3.75, 5.3, 24.12], [-1.9, 8.11, 23.95], [-3.79, 7.96, 23.9], [-5.71, 4.25, 25.07], [1.89, 4.32, 6.9], [0.0, 5.28, 7.86], [1.89, 2.82, 7.97], [0.0, 2.53, 7.8], [-5.66, 6.62, 9.11], [1.89, 3.9, 9.43], [-0.0, 2.65, 10.61], [1.89, 5.34, 10.58], [0.0, 5.36, 10.58], [1.89, 4.06, 11.99], [-5.66, 6.72, 11.88], [0.0, 0.0, 13.26], [1.89, 2.67, 13.26], [0.0, 2.67, 13.26], [-5.66, 6.67, 14.59], [1.89, 4.0, 14.59], [0.0, 2.67, 15.93], [-5.66, 5.34, 15.93], [0.0, 0.0, 15.93], [1.89, 4.0, 17.26], [-5.66, 6.67, 17.26], [0.0, 0.0, 18.6], [-5.66, 8.01, 18.6], [0.0, 2.67, 18.6], [-5.66, 6.72, 20.0], [1.88, 4.08, 19.85], [-0.0, 2.66, 21.23], [-5.65, 5.32, 21.3], [-0.0, 0.03, 21.3], [1.85, 3.86, 22.39], [-5.62, 6.55, 22.78], [-3.78, 10.65, 23.92], [1.88, 2.76, 23.83], [0.01, 2.49, 23.95], [1.86, 4.26, 24.85], [-1.89, 4.32, 6.9], [-3.77, 5.28, 7.86], [-1.89, 2.82, 7.97], [0.0, 7.87, 7.8], [1.89, 6.62, 9.11], [-1.89, 3.9, 9.43], [-0.0, 7.99, 10.61], [-1.89, 5.34, 10.58], [-3.77, 5.36, 10.58], [-1.89, 4.06, 11.99], [-1.89, 1.38, 11.88], [0.0, 5.34, 13.26], [-1.89, 2.67, 13.26], [-3.77, 2.67, 13.26], [-1.89, 1.33, 14.59], [-1.89, 4.0, 14.59], [0.0, 8.01, 15.93], [1.89, 5.34, 15.93], [0.0, 5.34, 15.93], [-1.89, 4.0, 17.26], [-1.89, 1.33, 17.26], [0.0, 5.34, 18.6], [-1.89, 2.67, 18.6], [0.0, 8.01, 18.6], [-1.88, 1.39, 19.99], [-1.88, 4.05, 19.89], [-0.02, 8.01, 21.28], [1.87, 5.33, 21.26], [-0.01, 5.38, 21.27], [-1.84, 3.91, 22.48], [1.86, 6.56, 22.77], [-0.03, 5.33, 23.98], [-1.87, 2.75, 23.86], [-0.0, 7.97, 23.91], [-1.84, 4.08, 25.08], [-1.98, 2.88, 37.81], [0.78, 2.78, 37.91], [2.81, 5.64, 37.91], [1.79, 4.21, 35.78], [0.82, 6.83, 35.72], [-1.0, 4.26, 35.72], [-1.98, 2.87, 33.55], [0.82, 2.84, 33.55], [2.76, 5.58, 33.55], [1.8, 4.22, 31.4], [0.83, 6.84, 31.38], [-1.0, 4.23, 31.37], [-1.99, 2.87, 29.16], [0.88, 2.9, 29.17], [2.75, 5.58, 29.2], [1.84, 4.29, 27.01], [0.77, 6.88, 27.03], [-1.01, 4.26, 27.1], [-5.75, 5.54, 37.81], [-2.99, 5.45, 37.91], [-0.97, 8.31, 37.91], [-1.98, 6.88, 35.78], [-2.96, 9.5, 35.72], [-4.78, 6.93, 35.72], [-5.75, 5.54, 33.55], [-2.95, 5.51, 33.55], [-1.01, 8.25, 33.55], [-1.99, 6.87, 31.38], [-2.95, 9.53, 31.36], [-4.8, 6.93, 31.38], [-5.75, 5.58, 29.16], [-2.97, 5.52, 29.21], [-1.02, 8.23, 29.21], [-2.0, 6.82, 26.96], [-2.88, 9.41, 27.09], [-4.81, 6.96, 26.98]], "largest_force_eV_per_A": 0.075}, "run_times": ["structure search with the learned potential PET-MAD and D3 (141 atoms): 292 s on 16 vCPUs (AMD EPYC).", "r²SCAN+rVV10 potentials and edges of a bulk crystal in our DFT code (5 atoms): 4 s on 16 vCPUs (AMD EPYC).", "HSE06 band edges of a bulk crystal in our DFT code (5 atoms): 5 s on 16 vCPUs (AMD EPYC).", "r²SCAN+rVV10 relaxation of a slab in our DFT code, 3 runs (36 to 141 atoms): 43 to 428 s each on 16 vCPUs (AMD EPYC, Intel Xeon).", "r²SCAN+rVV10 single point of a slab in our DFT code, 3 runs (36 to 141 atoms): 52 to 355 s each on 16 vCPUs (Intel Xeon)."]}